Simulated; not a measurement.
{"series": "Cu clusters on bare cubic TaN(100), distorted", "what_changes": "the number of atoms", "about": "These values are gathered from the members' own records, and the series may have further members that aren't given here. A pair of members is compared in the methods that have both. The methods disagree on it if two put it in opposite orders, each by more than any stated margin, and it's otherwise too close to tell if one is within that margin. Signs are counted likewise. A percentage is null where the mean size is within the margin. Agreement between methods doesn't show that they're right.", "quantities": [{"quantity": "heaped less flat, for the whole cluster (positive if flat is lower), in eV", "methods_and_checks": ["Slab DFT in our DFT code, on the lowest flat and heaped clusters that a search with learned potentials and DFT found. Each semilocal method relaxed those, and any hybrid's or VASP's values are single points. A positive binding is a gain. One that breaks or much stretches a bond of the slab counts as reacted, and is used only where no other was found, or where most clusters react. A cluster is heaped if an atom sits on top of others, or stands over 1.2 Å above one and clearly further from the slab, so an upright one counts. Any other is called flat, and can be tilted, puckered or even three-dimensional. Either may be a saddle. This method missed our own marks against measurements. In r²SCAN+rVV10, dimers' binding on metals had a median error of 47% (0.09 eV; always guessing the measured median gives 34%), too strong in 6 of 14, with the right sign in 10 of 11 changes over 0.1 eV. Lone atoms' binding, nearly all on metals, had a median error of 26% (0.53 eV; always guessing the measured median gives 15%), too strong in 21 of 26, with the right sign in 48 of 62 changes over 0.1 eV. Whether the flat cluster of six is the lower gave the observed wetting in 50 of 59 pairs, and wrongly said 'wets' in 9 and 'does not wet' in 0, while guessing that metals alone are wetted gets 50. No nitride, silica or passivated face was among these. The search can miss a form's lowest cluster, and the slab, its mesh or a sheet's cell can be too small. A search of twice the effort from another seed, on 25 random pairs whose surface mostly stays intact, ended over 0.1 eV lower for 8 of 129 structures and as much higher for 1 (by at most 1.2 eV, or 11% of that one's binding against free atoms). It found 6 forms that the first hadn't, and missed 3. With a denser mesh (and a metal one layer thicker) or a wider sheet, the binding per atom of 12 clusters of four against free atoms moved by at most 0.09 eV (2%). Heaped less flat moved by at most 0.11 eV (10% of its mean size), but for one case whose new search missed the lowest heap, by 2.0 eV."], "members": [{"member": "2 atoms", "note": "In r²SCAN+rVV10 and RPBE its lone adatom is another, from a wider search. Its own record lists doubts.", "PBEsol": 0.92, "RPBE": 0.41}, {"member": "3 atoms", "note": "In r²SCAN+rVV10 and RPBE its lone adatom is another, from a wider search. Its own record lists doubts.", "PBEsol": 0.55, "r²SCAN+rVV10": 0.52, "RPBE": 0.28}, {"member": "4 atoms", "note": "In r²SCAN+rVV10 and RPBE its lone adatom is another, from a wider search. Its own record lists doubts.", "PBEsol": 0.56, "r²SCAN+rVV10": 0.5, "RPBE": 0.43}, {"member": "5 atoms", "note": "Its flat form's atoms differ in height by 0.9 Å, so that form isn't a level layer. In r²SCAN+rVV10 and RPBE its lone adatom is another, from a wider search. Its own record lists doubts.", "PBEsol": -0.01, "r²SCAN+rVV10": 0.01, "RPBE": 0.26}, {"member": "6 atoms", "note": "Its flat form's atoms differ in height by 0.8 Å, so that form isn't a level layer. In r²SCAN+rVV10 and RPBE its lone adatom is another, from a wider search. Its own record lists doubts.", "PBEsol": -0.13, "r²SCAN+rVV10": -0.11, "RPBE": -0.02}], "agreement": {"margin": 0.05, "all methods": {"on_each_member's_sign": {"agree": 3, "disagree": 0, "too_close_to_tell": 2}, "on_each_pair's_order": {"agree": 7, "disagree": 0, "too_close_to_tell": 3}}, "RPBE against PBEsol": {"on_each_member's_sign": {"agree": 3, "disagree": 0, "too_close_to_tell": 2}, "on_each_pair's_order": {"agree": 7, "disagree": 0, "too_close_to_tell": 3}, "mean_difference": -0.106, "mean_absolute_difference_as_percent_of_the_mean_size": 59.4, "mean_absolute_difference_in_changes_between_members_as_percent_of_their_mean_size": 72.7}, "r²SCAN+rVV10 against PBEsol": {"on_each_member's_sign": {"agree": 3, "disagree": 0, "too_close_to_tell": 1}, "on_each_pair's_order": {"agree": 5, "disagree": 0, "too_close_to_tell": 1}, "mean_difference": -0.0125, "mean_absolute_difference_as_percent_of_the_mean_size": 10.4, "mean_absolute_difference_in_changes_between_members_as_percent_of_their_mean_size": 11.0}}}, {"quantity": "binding of the last atom, against a lone adatom, in eV", "methods_and_checks": ["Slab DFT in our DFT code, on the lowest flat and heaped clusters that a search with learned potentials and DFT found. Each semilocal method relaxed those, and any hybrid's or VASP's values are single points. A positive binding is a gain. One that breaks or much stretches a bond of the slab counts as reacted, and is used only where no other was found, or where most clusters react. A cluster is heaped if an atom sits on top of others, or stands over 1.2 Å above one and clearly further from the slab, so an upright one counts. Any other is called flat, and can be tilted, puckered or even three-dimensional. Either may be a saddle. This method missed our own marks against measurements. In r²SCAN+rVV10, dimers' binding on metals had a median error of 47% (0.09 eV; always guessing the measured median gives 34%), too strong in 6 of 14, with the right sign in 10 of 11 changes over 0.1 eV. Lone atoms' binding, nearly all on metals, had a median error of 26% (0.53 eV; always guessing the measured median gives 15%), too strong in 21 of 26, with the right sign in 48 of 62 changes over 0.1 eV. Whether the flat cluster of six is the lower gave the observed wetting in 50 of 59 pairs, and wrongly said 'wets' in 9 and 'does not wet' in 0, while guessing that metals alone are wetted gets 50. No nitride, silica or passivated face was among these. The search can miss a form's lowest cluster, and the slab, its mesh or a sheet's cell can be too small. A search of twice the effort from another seed, on 25 random pairs whose surface mostly stays intact, ended over 0.1 eV lower for 8 of 129 structures and as much higher for 1 (by at most 1.2 eV, or 11% of that one's binding against free atoms). It found 6 forms that the first hadn't, and missed 3. With a denser mesh (and a metal one layer thicker) or a wider sheet, the binding per atom of 12 clusters of four against free atoms moved by at most 0.09 eV (2%). Heaped less flat moved by at most 0.11 eV (10% of its mean size), but for one case whose new search missed the lowest heap, by 2.0 eV."], "members": [{"member": "2 atoms", "note": "In r²SCAN+rVV10 and RPBE its lone adatom is another, from a wider search. Its own record lists doubts.", "PBEsol": 0.96, "r²SCAN+rVV10": 0.85, "RPBE": 0.36}, {"member": "3 atoms", "note": "In r²SCAN+rVV10 and RPBE its lone adatom is another, from a wider search. Its own record lists doubts.", "PBEsol": 0.94, "r²SCAN+rVV10": 0.84, "RPBE": 0.62}, {"member": "4 atoms", "note": "In r²SCAN+rVV10 and RPBE its lone adatom is another, from a wider search. Its own record lists doubts.", "PBEsol": 1.04, "r²SCAN+rVV10": 1.0, "RPBE": 0.86}, {"member": "5 atoms", "note": "Its flat form's atoms differ in height by 0.9 Å, so that form isn't a level layer. In r²SCAN+rVV10 and RPBE its lone adatom is another, from a wider search. Its own record lists doubts.", "PBEsol": 0.86, "r²SCAN+rVV10": 0.82, "RPBE": 0.58}, {"member": "6 atoms", "note": "Its flat form's atoms differ in height by 0.8 Å, so that form isn't a level layer. In r²SCAN+rVV10 and RPBE its lone adatom is another, from a wider search. Its own record lists doubts.", "PBEsol": 1.28, "r²SCAN+rVV10": 1.25, "RPBE": 0.76}], "agreement": {"margin": 0.05, "all methods": {"on_each_member's_sign": {"agree": 5, "disagree": 0}, "on_each_pair's_order": {"agree": 6, "disagree": 2, "too_close_to_tell": 2}}, "r²SCAN+rVV10 against PBEsol": {"on_each_member's_sign": {"agree": 5, "disagree": 0}, "on_each_pair's_order": {"agree": 7, "disagree": 0, "too_close_to_tell": 3}, "mean_difference": -0.064, "mean_absolute_difference_as_percent_of_the_mean_size": 6.3, "mean_absolute_difference_in_changes_between_members_as_percent_of_their_mean_size": 23.4}, "RPBE against PBEsol": {"on_each_member's_sign": {"agree": 5, "disagree": 0}, "on_each_pair's_order": {"agree": 6, "disagree": 2, "too_close_to_tell": 2}, "mean_difference": -0.38, "mean_absolute_difference_as_percent_of_the_mean_size": 37.4, "mean_absolute_difference_in_changes_between_members_as_percent_of_their_mean_size": 114.9}}}, {"quantity": "energy per atom over the bulk metal, in eV", "methods_and_checks": ["Slab DFT in our DFT code, on the lowest flat and heaped clusters that a search with learned potentials and DFT found. Each semilocal method relaxed those, and any hybrid's or VASP's values are single points. A positive binding is a gain. One that breaks or much stretches a bond of the slab counts as reacted, and is used only where no other was found, or where most clusters react. A cluster is heaped if an atom sits on top of others, or stands over 1.2 Å above one and clearly further from the slab, so an upright one counts. Any other is called flat, and can be tilted, puckered or even three-dimensional. Either may be a saddle. This method missed our own marks against measurements. In r²SCAN+rVV10, dimers' binding on metals had a median error of 47% (0.09 eV; always guessing the measured median gives 34%), too strong in 6 of 14, with the right sign in 10 of 11 changes over 0.1 eV. Lone atoms' binding, nearly all on metals, had a median error of 26% (0.53 eV; always guessing the measured median gives 15%), too strong in 21 of 26, with the right sign in 48 of 62 changes over 0.1 eV. Whether the flat cluster of six is the lower gave the observed wetting in 50 of 59 pairs, and wrongly said 'wets' in 9 and 'does not wet' in 0, while guessing that metals alone are wetted gets 50. No nitride, silica or passivated face was among these. The search can miss a form's lowest cluster, and the slab, its mesh or a sheet's cell can be too small. A search of twice the effort from another seed, on 25 random pairs whose surface mostly stays intact, ended over 0.1 eV lower for 8 of 129 structures and as much higher for 1 (by at most 1.2 eV, or 11% of that one's binding against free atoms). It found 6 forms that the first hadn't, and missed 3. With a denser mesh (and a metal one layer thicker) or a wider sheet, the binding per atom of 12 clusters of four against free atoms moved by at most 0.09 eV (2%). Heaped less flat moved by at most 0.11 eV (10% of its mean size), but for one case whose new search missed the lowest heap, by 2.0 eV."], "members": [{"member": "2 atoms", "note": "In r²SCAN+rVV10 and RPBE its lone adatom is another, from a wider search. Its own record lists doubts.", "PBEsol": 1.21, "r²SCAN+rVV10": 1.25, "RPBE": 1.09}, {"member": "3 atoms", "note": "In r²SCAN+rVV10 and RPBE its lone adatom is another, from a wider search. Its own record lists doubts.", "PBEsol": 1.05, "r²SCAN+rVV10": 1.11, "RPBE": 0.94}, {"member": "4 atoms", "note": "In r²SCAN+rVV10 and RPBE its lone adatom is another, from a wider search. Its own record lists doubts.", "PBEsol": 0.95, "r²SCAN+rVV10": 1.01, "RPBE": 0.81}, {"member": "5 atoms", "note": "Its flat form's atoms differ in height by 0.9 Å, so that form isn't a level layer. In r²SCAN+rVV10 and RPBE its lone adatom is another, from a wider search. Its own record lists doubts.", "PBEsol": 0.93, "r²SCAN+rVV10": 0.98, "RPBE": 0.79}, {"member": "6 atoms", "note": "Its flat form's atoms differ in height by 0.8 Å, so that form isn't a level layer. In r²SCAN+rVV10 and RPBE its lone adatom is another, from a wider search. Its own record lists doubts.", "PBEsol": 0.84, "r²SCAN+rVV10": 0.88, "RPBE": 0.74}], "agreement": {"margin": 0.04, "all methods": {"on_each_member's_sign": {"agree": 5, "disagree": 0}, "on_each_pair's_order": {"agree": 9, "disagree": 0, "too_close_to_tell": 1}}, "r²SCAN+rVV10 against PBEsol": {"on_each_member's_sign": {"agree": 5, "disagree": 0}, "on_each_pair's_order": {"agree": 9, "disagree": 0, "too_close_to_tell": 1}, "mean_difference": 0.05, "mean_absolute_difference_as_percent_of_the_mean_size": 5.0, "mean_absolute_difference_in_changes_between_members_as_percent_of_their_mean_size": 7.0}, "RPBE against PBEsol": {"on_each_member's_sign": {"agree": 5, "disagree": 0}, "on_each_pair's_order": {"agree": 9, "disagree": 0, "too_close_to_tell": 1}, "mean_difference": -0.122, "mean_absolute_difference_as_percent_of_the_mean_size": 12.2, "mean_absolute_difference_in_changes_between_members_as_percent_of_their_mean_size": 12.8}}}]}